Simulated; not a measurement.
{"material": "P2₁/m Y₂S₃(10-1) on F-43m CdTe(110)", "family": "junctions of semiconductors and insulators", "design": {"substrate": "CdTe", "film": "Y2S3", "fit": 1}, "method": "One abrupt interface between two stoichiometric slabs in vacuum, at 0 K, with the film strained to the substrate. Indices are on the axes of each space group's standard setting. Each crystal was relaxed beforehand in r²SCAN+rVV10 in VASP. The learned potential PET-MAD ranked its faces and endings, and with D3 chose the arrangement, and but for magnetic metals and some other magnets set the film's thinning and inner displacements and each slab's far face, which DFT holds as they are. r²SCAN+rVV10 in our DFT code (PAW, 480 eV, dipole correction) relaxed up to 6 Å on each side of the interface, and the same atoms of each slab alone, for up to three pairs of endings. The values are those of the pair with the highest work of separation less the cost of its two cuts, which is the potential's less what the bare slabs gain in DFT. Band edges are those of the unstrained bulk crystals in HSE06, plus any spin–orbit shift from r²SCAN in VASP, lined up by the atoms' potentials in each slab's middle, and followed to the interface along any field there.", "check_against_measurements": {"summary": "The valence offsets were compared with published measurements on 103 pairs, whatever face was measured, and the conduction offsets on 40, many of them derived from measured gaps. They were 0.91 and 0.93 eV off (root mean square). Half of the valence offsets were within 0.38 eV, but 19 missed by over 1 eV, and the worst by 3.9 eV. Sorted afterwards, those with a face that is said to be made neutral by a partly filled plane, or with a warning of a field, did no better than predicting no change, and those with a gap of over 6 eV were about 1.2 eV off. The work and the dipole are unchecked. About a fifth of the library was added after this comparison: most of its magnets, ordered alloys and semimetals, every crystal of over 24 atoms, and those with Pr, Nd or a noble gas.", "properties": {"valence offset": {"bar": "missed, with a mean error in a change of 0.92 eV, against a bar of 0.35 and 1.76 for predicting no change", "least_change_taken_as_resolved": "0.95 eV"}, "conduction offset": {"bar": "missed, with a mean error in a change of 0.70 eV, against a bar of 0.35 and 1.42 for predicting no change", "least_change_taken_as_resolved": "0.95 eV"}}}, "known_limit": "Our DFT code often warns that a k-mesh, which is shifted off Γ, lacks the crystal's symmetry. For 107 bulk crystals with that warning, the HSE06 gaps were within 0.1 eV of VASP's. Its effect on the slabs is untested.", "warnings": ["Only those faces of Y₂S₃ that have small cells were tried, so it may have one of lower energy.", "Nothing tests how far the two crystals would react in time, or whether this interface could be grown. Other faces, endings or oxygen contents can give very different values."], "caution": "Some of these results are doubtful; see the notes after them.", "substrate": {"formula": "CdTe", "space_group": "F-43m", "lattice_lengths_A": [6.527, 6.527, 6.527], "face": "(110)", "cells_in_the_ending": 1, "outer_planes_before_relaxing": "CdTe, CdTe at 2.3 Å", "on_the_relaxed_bare_face": "each element's outermost atom lies at a depth of 0.0 Å for Te and 0.8 Å for Cd", "hse06_gap_eV": 1.29, "r2scan_rvv10_gap_without_spin_orbit_coupling_eV": 1.17, "spin_orbit_coupling_included": true, "bare_ionisation_energy_eV": 5.45, "bare_electron_affinity_eV": 4.16}, "film": {"formula": "Y2S3", "space_group": "P2_1/m", "lattice_lengths_A": [10.176, 4.015, 17.565], "face": "(10-1)", "cells_in_the_ending": 1, "outer_planes_before_relaxing": "YS, S at 0.5 Å, Y at 1.6 Å, YS₂ at 2.2 Å", "on_the_relaxed_bare_face": "each element's outermost atom lies at a depth of 0.0 Å for S and 0.3 Å for Y", "note": "The lattice lengths are the unstrained crystal's, and the bare levels the strained film's.", "hse06_gap_eV": 2.34, "r2scan_rvv10_gap_without_spin_orbit_coupling_eV": 1.82, "spin_orbit_coupling_included": true, "bare_ionisation_energy_eV": 5.6, "bare_electron_affinity_eV": 3.25}, "fit": "2 cells of Y₂S₃(10-1) on 5 of CdTe(110), with [010] along [1-1-2], in 150.6 Å² and 220 atoms; the film is strained by +3.1% and −3.9% in the plane and +0.4% along its normal", "values": {"valence_offset_eV": -0.32, "conduction_offset_eV": 0.73, "work_of_separation_J_per_m2": 0.43, "shortest_distance_across_A": 2.5, "interface_dipole_eV": -0.17, "alignment": "straddling (type I), with the lower conduction edge in CdTe and the higher valence edge in CdTe"}, "standard_errors": {}, "definitions": {"valence_offset_eV": "The film's valence edge less the substrate's.", "conduction_offset_eV": "The film's conduction edge less the substrate's.", "work_of_separation_J_per_m2": "The energy to part the interface into two relaxed slabs, with the film still strained.", "shortest_distance_across_A": "The shortest distance between an atom of the substrate and one of the film.", "interface_dipole_eV": "How far joining raises the film's levels against the substrate's, from where a common vacuum level puts them."}, "search": ["the learned potential PET-MAD, with D3's dispersion, relaxed 32 placings of 2 pairs of endings, and has a work of separation of 0.46 J/m² for this one", "CdTe ends, before relaxing and in one cell of its face, in CdTe, CdTe at 2.3 Å", "Y₂S₃ ends, before relaxing and in one cell of its face, in YS, S at 0.5 Å, Y at 1.6 Å, YS₂ at 2.2 Å"], "other_endings": ["in the same DFT with Y₂S₃ ending in S, Y at 0.7 Å, YS at 1.6 Å, S at 2.3 Å (the cut goes through a plane of S₂, and leaves it partly filled, with S), which ranks 0.05 J/m² behind: valence offset +0.04 eV, conduction offset +1.09 eV, dipole +0.27 eV and work of separation 0.26 J/m², with a bare ionisation energy of 5.68 eV for Y₂S₃ and S–Cd nearest across (its joined cell's furthest atom, of Cd, moved 1.24 Å; less sure, for a rearranged joined cell and a slab that may have changed form)"], "bonding": "shortest distance across 2.50 Å (S–Cd, the film's atom first); contacts within 1.17 times their covalent radii and 0.7 Å of both atoms' shortest: S–Cd 2.0 per nm² at 2.50–2.60 Å, Y–Te 3.3 per nm² at 3.11–3.75 Å", "structure": {"cell_A": [[4.615, 6.527, 0.0], [-13.846, 13.054, 0.0], [0.0, 0.0, 56.0]], "symbols": "Cd Te Cd Te Cd Te Cd Te Cd Te Cd Te Cd Te Cd Te Cd Te Cd Te Cd Te Cd Te Cd Te Cd Te Cd Te Cd Te Cd Te Cd Te Cd Te Cd Te Cd Te Cd Te Cd Te Cd Te Cd Te Cd Te Cd Te Cd Te Cd Te Cd Te Cd Te Cd Te Cd Te Cd Te Cd Te Cd Te Cd Te Cd Te Cd Te Cd Te Cd Te Cd Te Cd Te Cd Te Cd Te Cd Te Cd Te Cd Te Cd Te Cd Te S Y S Y S S Y S Y S S S Y Y S S Y Y S S S Y S Y S S Y S Y S S Y S Y S S Y S Y S S S Y Y S S Y Y S S S Y S Y S S Y S Y S S Y S Y S S Y S Y S S S Y Y S S Y Y S S S Y S Y S S Y S Y S S Y S Y S S Y S Y S S S Y Y S S Y Y S S S Y S Y S S Y S Y S", "substrate_atoms": 100, "positions_from_the_learned_potential_A": [[-6.93, 16.79, 7.89], [-9.23, 18.09, 7.08], [-9.23, 12.99, 9.5], [-6.93, 14.63, 9.63], [-6.92, 16.32, 11.89], [-9.23, 17.95, 11.89], [0.0, 0.0, 14.2], [-6.92, 14.69, 14.2], [-6.92, 16.32, 16.51], [-9.23, 17.95, 16.51], [-9.23, 13.05, 18.81], [-6.92, 14.69, 18.81], [-6.92, 16.32, 21.12], [-9.23, 17.95, 21.12], [-9.23, 13.05, 23.43], [-6.92, 14.69, 23.43], [-6.78, 16.04, 25.9], [-9.09, 17.64, 25.41], [-9.03, 13.16, 28.05], [-6.84, 14.83, 28.4], [-2.31, 10.26, 7.89], [-4.62, 11.57, 7.08], [-4.62, 6.46, 9.5], [-2.31, 8.11, 9.63], [-2.31, 9.79, 11.89], [-4.62, 11.42, 11.89], [-4.62, 13.05, 14.2], [-2.31, 8.16, 14.2], [-2.31, 9.79, 16.51], [-4.62, 11.42, 16.51], [-4.62, 6.53, 18.81], [-2.31, 8.16, 18.81], [-2.31, 9.79, 21.12], [-4.62, 11.42, 21.12], [-4.62, 6.53, 23.43], [-2.31, 8.16, 23.43], [-2.41, 9.9, 25.63], [-4.74, 11.42, 25.72], [-4.77, 6.92, 27.66], [-2.53, 8.5, 28.08], [-6.93, 10.26, 7.89], [-9.23, 11.57, 7.08], [-4.62, 12.99, 9.5], [-6.93, 8.11, 9.63], [-6.92, 9.79, 11.89], [-9.23, 11.42, 11.89], [-9.23, 13.05, 14.2], [-6.92, 8.16, 14.2], [-6.92, 9.79, 16.51], [-9.23, 11.42, 16.51], [-4.62, 13.05, 18.81], [-6.92, 8.16, 18.81], [-6.92, 9.79, 21.12], [-9.23, 11.42, 21.12], [-4.62, 13.05, 23.43], [-6.92, 8.16, 23.43], [-7.05, 9.69, 25.87], [-9.28, 11.47, 25.82], [-4.59, 13.46, 27.59], [-6.99, 8.37, 28.36], [2.3, 3.73, 7.89], [-0.0, 5.04, 7.08], [-9.23, 19.51, 9.5], [-11.54, 14.63, 9.63], [2.31, 3.26, 11.89], [-0.0, 4.9, 11.89], [0.0, 6.53, 14.2], [-11.54, 14.69, 14.2], [2.31, 3.26, 16.51], [0.0, 4.9, 16.51], [0.0, 0.0, 18.81], [-11.54, 14.69, 18.81], [2.31, 3.26, 21.12], [-0.0, 4.9, 21.12], [0.0, 0.0, 23.43], [-11.54, 14.69, 23.43], [2.24, 3.35, 25.64], [-0.02, 5.05, 25.91], [-13.09, 12.62, 27.6], [-11.61, 14.93, 28.0], [-2.31, 3.73, 7.89], [-4.62, 5.04, 7.08], [-0.0, 6.46, 9.5], [2.3, 8.11, 9.63], [-2.31, 3.26, 11.89], [-4.62, 4.9, 11.89], [-4.62, 6.53, 14.2], [2.31, 8.16, 14.2], [-2.31, 3.26, 16.51], [-4.62, 4.9, 16.51], [-0.0, 6.53, 18.81], [2.31, 8.16, 18.81], [-2.31, 3.26, 21.12], [-4.62, 4.9, 21.12], [-0.0, 6.53, 23.43], [2.31, 8.16, 23.43], [-2.27, 3.42, 25.59], [-4.64, 4.88, 25.76], [-0.08, 7.29, 27.75], [2.79, 7.69, 27.4], [-10.15, 15.34, 48.92], [1.48, 3.66, 48.62], [-0.68, 5.21, 48.8], [-10.19, 12.95, 47.56], [0.22, 2.1, 47.08], [-7.57, 13.52, 47.2], [-2.07, 3.74, 46.97], [-3.3, 11.45, 46.1], [-5.52, 12.81, 45.54], [-0.25, 4.93, 45.22], [-11.16, 13.88, 45.21], [-3.79, 4.82, 45.02], [0.19, 2.35, 44.35], [-3.82, 9.41, 44.44], [-6.11, 10.8, 43.99], [-7.19, 13.89, 43.64], [-9.5, 15.18, 43.51], [-2.02, 6.02, 43.27], [2.08, 3.48, 42.87], [-2.06, 10.68, 42.51], [-1.48, 3.37, 42.47], [-7.67, 11.78, 42.04], [-10.13, 13.29, 41.61], [0.5, 4.48, 40.75], [-5.54, 10.53, 40.71], [-1.98, 6.06, 40.46], [-3.02, 11.25, 40.0], [-6.71, 13.58, 39.93], [-9.07, 14.94, 39.63], [-11.29, 16.29, 39.43], [-0.86, 3.01, 38.91], [-3.08, 4.36, 38.71], [-3.14, 8.98, 38.42], [-6.82, 11.31, 38.34], [-10.17, 13.24, 37.89], [-4.31, 12.03, 37.63], [1.19, 1.77, 37.59], [-2.02, 6.01, 36.73], [-2.17, 10.79, 36.31], [-10.67, 15.94, 35.87], [-7.79, 11.89, 35.84], [-0.31, 2.88, 35.5], [-10.09, 13.3, 35.11], [-2.6, 4.14, 34.93], [-2.67, 8.64, 34.66], [-3.89, 11.64, 34.44], [-6.07, 13.12, 33.93], [1.55, 3.99, 33.88], [-8.33, 14.56, 33.37], [-1.1, 5.52, 33.09], [-11.78, 14.44, 33.15], [-4.53, 9.61, 32.78], [-6.64, 11.09, 32.25], [-9.98, 15.48, 31.31], [-2.14, 10.17, 31.45], [1.48, 4.02, 31.07], [-1.98, 7.17, 31.0], [-9.9, 12.96, 30.41], [-0.33, 3.05, 29.38], [-2.28, 4.79, 29.65], [-12.45, 12.08, 48.92], [3.79, 6.93, 48.62], [1.62, 8.48, 48.8], [-7.88, 16.21, 47.56], [2.53, 5.37, 47.08], [-9.88, 10.26, 47.2], [0.23, 7.01, 46.97], [-5.61, 8.19, 46.1], [-7.82, 9.54, 45.54], [2.06, 8.2, 45.22], [-8.85, 17.14, 45.21], [-1.49, 8.08, 45.02], [2.5, 5.61, 44.35], [-6.13, 6.15, 44.44], [-3.8, 14.06, 43.99], [-9.49, 10.62, 43.64], [-11.81, 11.91, 43.51], [0.29, 9.28, 43.27], [-0.22, 0.22, 42.87], [-4.37, 7.42, 42.51], [0.83, 6.63, 42.47], [-5.37, 15.04, 42.04], [-7.83, 16.55, 41.61], [2.81, 7.75, 40.75], [-3.23, 13.8, 40.71], [0.32, 9.33, 40.46], [-5.33, 7.99, 40.0], [-9.02, 10.32, 39.93], [-11.38, 11.68, 39.63], [-13.6, 13.03, 39.43], [1.45, 6.27, 38.91], [-0.78, 7.62, 38.71], [-5.45, 5.71, 38.42], [-4.51, 14.57, 38.34], [-7.86, 16.5, 37.89], [-6.62, 8.77, 37.63], [3.5, 5.03, 37.59], [0.29, 9.28, 36.73], [-4.48, 7.53, 36.31], [-12.98, 12.67, 35.87], [-5.48, 15.15, 35.84], [1.93, 6.1, 35.48], [-7.84, 16.55, 35.12], [-0.33, 7.39, 34.86], [-4.95, 5.33, 34.58], [-6.19, 8.35, 34.43], [-8.36, 9.84, 33.94], [-0.75, 0.74, 33.97], [-10.67, 11.2, 33.49], [1.41, 8.73, 33.24], [-9.66, 17.73, 33.02], [-2.25, 12.87, 32.76], [-4.35, 14.36, 32.24], [-12.15, 12.3, 31.52], [-4.57, 6.88, 31.36], [-0.45, 1.23, 31.24], [-4.14, 3.93, 31.39], [-9.02, 17.59, 29.59], [2.63, 6.1, 30.05], [0.5, 7.81, 30.27]], "relaxed_positions_A": [[-6.93, 16.79, 7.89], [-9.23, 18.09, 7.08], [-9.23, 12.99, 9.5], [-6.93, 14.63, 9.63], [-6.92, 16.32, 11.89], [-9.23, 17.95, 11.89], [0.0, 0.0, 14.2], [-6.92, 14.69, 14.2], [-6.92, 16.32, 16.51], [-9.23, 17.95, 16.51], [-9.23, 13.05, 18.81], [-6.92, 14.69, 18.81], [-6.92, 16.32, 21.12], [-9.23, 17.95, 21.12], [-9.23, 13.05, 23.43], [-6.92, 14.69, 23.43], [-6.77, 16.06, 25.9], [-9.1, 17.64, 25.4], [-9.07, 13.17, 28.08], [-6.84, 14.82, 28.38], [-2.31, 10.26, 7.89], [-4.62, 11.57, 7.08], [-4.62, 6.46, 9.5], [-2.31, 8.11, 9.63], [-2.31, 9.79, 11.89], [-4.62, 11.42, 11.89], [-4.62, 13.05, 14.2], [-2.31, 8.16, 14.2], [-2.31, 9.79, 16.51], [-4.62, 11.42, 16.51], [-4.62, 6.53, 18.81], [-2.31, 8.16, 18.81], [-2.31, 9.79, 21.12], [-4.62, 11.42, 21.12], [-4.62, 6.53, 23.43], [-2.31, 8.16, 23.43], [-2.41, 9.9, 25.63], [-4.75, 11.42, 25.71], [-4.74, 6.89, 27.71], [-2.54, 8.52, 28.06], [-6.93, 10.26, 7.89], [-9.23, 11.57, 7.08], [-4.62, 12.99, 9.5], [-6.93, 8.11, 9.63], [-6.92, 9.79, 11.89], [-9.23, 11.42, 11.89], [-9.23, 13.05, 14.2], [-6.92, 8.16, 14.2], [-6.92, 9.79, 16.51], [-9.23, 11.42, 16.51], [-4.62, 13.05, 18.81], [-6.92, 8.16, 18.81], [-6.92, 9.79, 21.12], [-9.23, 11.42, 21.12], [-4.62, 13.05, 23.43], [-6.92, 8.16, 23.43], [-7.04, 9.68, 25.89], [-9.27, 11.47, 25.82], [-4.59, 13.44, 27.62], [-6.98, 8.34, 28.36], [2.3, 3.73, 7.89], [-0.0, 5.04, 7.08], [-9.23, 19.51, 9.5], [-11.54, 14.63, 9.63], [2.31, 3.26, 11.89], [0.0, 4.9, 11.89], [0.0, 6.53, 14.2], [-11.54, 14.69, 14.2], [2.31, 3.26, 16.51], [0.0, 4.9, 16.51], [0.0, 0.0, 18.81], [-11.54, 14.69, 18.81], [2.31, 3.26, 21.12], [0.0, 4.9, 21.12], [0.0, 0.0, 23.43], [-11.54, 14.69, 23.43], [2.22, 3.35, 25.65], [-0.03, 5.07, 25.91], [-13.08, 12.63, 27.6], [-11.59, 14.93, 28.0], [-2.31, 3.73, 7.89], [-4.62, 5.04, 7.08], [-0.0, 6.46, 9.5], [2.3, 8.11, 9.63], [-2.31, 3.26, 11.89], [-4.62, 4.9, 11.89], [-4.62, 6.53, 14.2], [2.31, 8.16, 14.2], [-2.31, 3.26, 16.51], [-4.62, 4.9, 16.51], [0.0, 6.53, 18.81], [2.31, 8.16, 18.81], [-2.31, 3.26, 21.12], [-4.62, 4.9, 21.12], [0.0, 6.53, 23.43], [2.31, 8.16, 23.43], [-2.27, 3.41, 25.62], [-4.64, 4.89, 25.76], [-0.08, 7.3, 27.79], [2.8, 7.68, 27.38], [-10.13, 15.34, 48.92], [1.5, 3.66, 48.63], [-0.67, 5.21, 48.8], [-10.17, 12.94, 47.56], [0.24, 2.1, 47.08], [-7.56, 13.52, 47.2], [-2.06, 3.74, 46.97], [-3.29, 11.44, 46.1], [-5.5, 12.8, 45.55], [-0.23, 4.93, 45.23], [-11.14, 13.87, 45.21], [-3.78, 4.81, 45.03], [0.21, 2.34, 44.36], [-3.81, 9.4, 44.44], [-6.09, 10.79, 43.99], [-7.17, 13.88, 43.64], [-9.48, 15.17, 43.52], [-2.0, 6.01, 43.27], [2.1, 3.47, 42.87], [-2.04, 10.67, 42.51], [-1.46, 3.36, 42.47], [-7.66, 11.77, 42.04], [-10.12, 13.28, 41.62], [0.52, 4.48, 40.76], [-5.52, 10.53, 40.71], [-1.97, 6.06, 40.46], [-3.01, 11.25, 40.0], [-6.69, 13.57, 39.93], [-9.05, 14.93, 39.63], [-11.28, 16.29, 39.43], [-0.84, 3.0, 38.92], [-3.07, 4.35, 38.71], [-3.12, 8.97, 38.42], [-6.8, 11.3, 38.35], [-10.15, 13.23, 37.89], [-4.29, 12.02, 37.63], [1.21, 1.76, 37.59], [-2.0, 6.01, 36.73], [-2.16, 10.78, 36.31], [-10.66, 15.93, 35.88], [-7.77, 11.88, 35.84], [-0.3, 2.88, 35.51], [-10.09, 13.29, 35.12], [-2.6, 4.14, 34.94], [-2.67, 8.64, 34.65], [-3.89, 11.65, 34.44], [-6.07, 13.12, 33.93], [1.57, 3.98, 33.9], [-8.33, 14.55, 33.37], [-1.1, 5.52, 33.09], [-11.78, 14.43, 33.14], [-4.53, 9.62, 32.8], [-6.64, 11.09, 32.24], [-9.98, 15.46, 31.34], [-2.14, 10.16, 31.45], [1.47, 4.01, 31.08], [-1.96, 7.18, 31.05], [-9.88, 12.94, 30.43], [-0.34, 3.06, 29.42], [-2.28, 4.81, 29.64], [-12.44, 12.07, 48.92], [3.81, 6.92, 48.63], [1.64, 8.47, 48.8], [-7.87, 16.2, 47.56], [2.55, 5.36, 47.08], [-9.86, 10.25, 47.2], [0.25, 7.0, 46.97], [-5.6, 8.18, 46.1], [-7.81, 9.54, 45.55], [2.08, 8.19, 45.23], [-8.83, 17.14, 45.21], [-1.47, 8.08, 45.03], [2.52, 5.6, 44.36], [-6.11, 6.14, 44.44], [-3.78, 14.06, 43.99], [-9.48, 10.62, 43.64], [-11.79, 11.91, 43.52], [0.3, 9.28, 43.27], [-0.21, 0.21, 42.87], [-4.35, 7.41, 42.51], [0.85, 6.62, 42.47], [-5.35, 15.03, 42.04], [-7.81, 16.55, 41.62], [2.82, 7.74, 40.76], [-3.21, 13.79, 40.71], [0.34, 9.32, 40.46], [-5.31, 7.98, 40.0], [-9.0, 10.31, 39.93], [-11.36, 11.67, 39.63], [-13.59, 13.02, 39.43], [1.47, 6.27, 38.92], [-0.76, 7.62, 38.71], [-5.43, 5.71, 38.42], [-4.5, 14.56, 38.35], [-7.85, 16.5, 37.89], [-6.6, 8.76, 37.63], [3.52, 5.02, 37.59], [0.3, 9.27, 36.73], [-4.46, 7.52, 36.31], [-12.97, 12.67, 35.88], [-5.46, 15.15, 35.84], [1.94, 6.1, 35.5], [-7.83, 16.54, 35.15], [-0.33, 7.4, 34.87], [-4.95, 5.32, 34.56], [-6.19, 8.36, 34.43], [-8.36, 9.84, 33.94], [-0.74, 0.73, 33.98], [-10.68, 11.18, 33.48], [1.42, 8.73, 33.25], [-9.66, 17.73, 33.03], [-2.26, 12.88, 32.78], [-4.36, 14.37, 32.22], [-12.16, 12.29, 31.54], [-4.57, 6.89, 31.35], [-0.46, 1.21, 31.24], [-4.14, 3.94, 31.41], [-9.03, 17.59, 29.58], [2.62, 6.09, 30.04], [0.51, 7.81, 30.27]], "largest_force_eV_per_A": 0.072}, "notes_on_the_results": {"warnings": ["The joined cell has rearranged, moving an atom of S in Y₂S₃ by 1.9 Å, and another search could end elsewhere."]}, "run_times": ["structure search with the learned potential PET-MAD and D3 (220 atoms): 301 s on 16 vCPUs (Intel Xeon).", "r²SCAN+rVV10 potentials and edges of a bulk crystal in our DFT code, 2 runs (2 to 30 atoms): 4 to 10 s each on 16 vCPUs (AMD EPYC).", "HSE06 band edges of a bulk crystal in our DFT code (2 atoms): 9 s on 16 vCPUs (AMD EPYC).", "HSE06 band edges of a bulk crystal in our DFT code (30 atoms): 9 s on 60 vCPUs (AMD EPYC).", "r²SCAN+rVV10 relaxation of a slab in our DFT code, 5 runs (100 to 220 atoms): 98 to 943 s each on 16 vCPUs (AMD EPYC).", "r²SCAN+rVV10 single point of a slab in our DFT code, 2 runs (220 atoms): 291 to 366 s each on 60 vCPUs (AMD EPYC).", "r²SCAN+rVV10 single point of a slab in our DFT code, 3 runs (100 to 120 atoms): 89 to 170 s each on 16 vCPUs (AMD EPYC)."]}